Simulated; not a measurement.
{"property": "local vibrational modes of a defect", "host": "wurtzite GaN", "formula": "GaN", "defect": "B on a site of Ga paired with an interstitial N", "symbol": "B_Ga–N_i", "charge": "+3", "space_group_of_the_host": "P6_3mc", "series": ["Local modes of an interstitial N paired with another defect, in wurtzite GaN", "Local modes of B_Ga–N_i in wurtzite GaN, by charge", "Local modes of B_Ga–N_i(+3) across hosts"], "method": "Every value is calculated by DFT, and not measured, in the plane-wave PAW program VASP 6.6.1, and is in the meta-GGA r²SCAN unless it's under another method's name. The cell has 72 sites, on the lattice of r²SCAN in our DFT code, with one mean-value k-point, a cutoff of 500 eV and the PAW files B_GW, Ga_d_GW and N_GW_new. Its charge has a uniform background, and its forces no correction for that. Each run began with a rough one in PBEsol, from neutral atoms, whose mismatch in charge can set off a BRMIX warning there. The form and spin that it starts from were the lowest at this charge in HSE06, in a search of many sites, shapes and spins in our DFT code, on an earlier build, in which this charge is stable for some Fermi levels. That leaves out states whose carrier spreads into the host's bands. Such a search misses a lower form in about 4% of cases. r²SCAN relaxed that start, and moved each light atom (N#1 and B#2) by ±0.02 Å along three axes. The other force constants began as the perfect supercell's in r²SCAN, with guessed springs for new bonds. Those that a local mode needs were then calculated, by further moves along it, until at least 95% of it lay along calculated moves. That analysis is by our own code. To compare methods, the screened hybrid HSE06 and the GGAs PBEsol and RPBE were each set to relax the defect in that cell, and to move it there along the highest of those modes, up to three (only the highest of a degenerate set), allowing for a small change in their shape. All keep that one lattice. Each method's own would change its values. There is no dispersion term, spin–orbit coupling, temperature or zero-point expansion of the lattice.", "lab_check": "For modes of heavier atoms, r²SCAN passed a check against 45 measured lines in semiconductors, with none in an oxide. It found no mode for one. Its harmonic values of the rest were 2.0% off on average and 9% at worst, and its changes between defects in one host were 8% off, with the right sign in 269 of the 270 that were over 3%. HSE06 was about 2% off, and PBEsol and RPBE 3 to 4% too low. Over both H and heavier atoms, 45 isotope shifts were 4.6% off. Most of the measured lines were read in abstracts, reviews and tables, and no mode in a gap of the host's bands was among them.", "known_error": "In 95 defects in oxides, nitrides and other crystals with wide gaps, a cell of about twice this size changed local modes by 0.5% on average and 2.6% at most, but for one that relaxed otherwise. A 2×2×2 k-mesh changed those of about 120 defects by 0.2% on average and 3% at most. Harder PAW files at 950 eV changed 115 defects' modes by 0.5% on average and 7% at most. Moving every atom changed three defects' by at most 0.2%. A mode near a band's edge can count as local in one cell and not in another, and one can be missed if it's weakly localised, above all in a gap, or if it lies mostly on a displaced neighbour. Under 1,000 cm⁻¹ HSE06's values, which come from its forces, are now and then rough. ", "definitions": "A local mode here lies outside the perfect crystal's phonon bands (over 1% above their top, or in a gap and 2.5% clear of them), and has at least 30% of its kinetic energy on the light atoms and their neighbours. The defect's other atoms may have modes of their own, which are given apart, and only where they were calculated and lie over 2% above the bands. The point group is that of the atoms within about 3 Å of the defect, to 0.05 Å. Modes that it makes degenerate are given as one, at their mean, since the cell's shape and its k-points can split them, and can lower the point group too. Wavenumbers are harmonic unless they're called anharmonic, and are for each element's commonest isotope. Whether a mode shows in infrared absorption or Raman scattering isn't calculated. A light atom's force constants and own wavenumbers are with every other atom held, along its three principal axes, and aren't lines of a spectrum. Its quartiles are those of the wavenumbers among which its kinetic energy along that axis is shared once all atoms move. Inside the host's bands these are rough, since they rest mostly on the perfect crystal's force constants, and are no sharp lines. A small v is a vacancy.", "notes": ["In the search this charge was not stable in r²SCAN, so it may not occur in equilibrium."], "structure_in_r²SCAN": {"shape": "One N lies 0.75 Å from a 4-fold site of Ga, with 2 N at 1.32 Å and 1 B at 1.47 Å. One B lies 0.73 Å from a 4-fold site of Ga, with 3 N at 1.45 to 1.47 Å. Those two atoms are 1.47 Å apart.", "point_group": "Cs", "atoms_Å": {"N#1": "0.000 0.000 0.000", "B#2": "-1.044 0.615 0.840", "N#3": "0.974 0.826 -0.330", "N#4": "-0.223 -1.263 -0.320", "N#5": "-0.727 0.432 2.246", "N#6": "-2.068 1.212 -0.006", "Ga#7": "-2.259 1.319 3.077", "N#8": "-3.711 -1.496 -0.231"}, "largest_force_left_eV/Å": 0.009}, "electrons_in_r²SCAN": {"net_spin_μB": 0, "least_gap_within_one_spin_at_the_k_point_eV": 1.23, "energies_of_other_net_spins_above_it_unrelaxed_eV": {"2 μB": 1.2}}, "top_of_the_host's_phonon_bands_in_r²SCAN": "742 cm⁻¹, from the force constants of a perfect cell of 156 sites. Those lack the long-range field of the longest longitudinal optical waves, which may lie higher, or in a gap. Without that field a gap among the optical bands can also close, and a mode in it then isn't listed.", "local_modes": [{"r²SCAN_wavenumber_cm⁻¹": 1317, "degeneracy": 1, "lies": "77% above the host's phonon bands", "motion": "It's shared by N#1 and B#2.", "shares_of_its_kinetic_energy": {"N#1": 0.61, "B#2": 0.23, "N#3": 0.08, "N#4": 0.08}, "moves_for_a_longest_of_1": {"N#1": "0.71 -0.40 -0.58", "B#2": "-0.48 0.28 0.42", "N#3": "-0.31 -0.10 0.16", "N#4": "-0.07 0.31 0.16", "N#5": "0.01 -0.01 -0.06"}, "changes_of_bonds_with_those_moves": {"N#1–N#3": -0.75, "N#1–N#4": -0.73, "N#1–B#2": 1.69, "B#2–N#5": -0.32, "B#2–N#6": -0.25}, "direction_of_N#1's_move": "54° from the c axis", "isotopes_in_r²SCAN": [{"change": "¹⁵N in place of ¹⁴N at N#1", "wavenumber_cm⁻¹": 1290, "shift_cm⁻¹": -26.6}, {"change": "¹⁰B in place of ¹¹B at B#2", "wavenumber_cm⁻¹": 1333, "shift_cm⁻¹": 16.2}], "by_method_cm⁻¹": {"r²SCAN": 1317, "HSE06": 1371, "PBEsol": 1303, "RPBE": 1299}, "methods'_range_as_%_of_their_mean": 5.5}, {"r²SCAN_wavenumber_cm⁻¹": 1166, "degeneracy": 1, "lies": "57% above the host's phonon bands", "shares_of_its_kinetic_energy": {"B#2": 0.67, "N#5": 0.16, "N#6": 0.15}, "moves_for_a_longest_of_1": {"N#1": "0.03 -0.05 0.03", "B#2": "-0.48 0.28 -0.83", "N#5": "0.08 -0.04 0.42", "N#6": "0.28 -0.17 0.26"}, "changes_of_bonds_with_those_moves": {"B#2–N#5": 1.37, "B#2–N#6": -1.35}, "direction_of_B#2's_move": "34° from the c axis", "isotopes_in_r²SCAN": [{"change": "¹⁰B in place of ¹¹B at B#2", "wavenumber_cm⁻¹": 1205, "shift_cm⁻¹": 38.7}], "by_method_cm⁻¹": {"r²SCAN": 1166, "HSE06": 1188, "PBEsol": 1159, "RPBE": 1177}, "methods'_range_as_%_of_their_mean": 2.5}, {"r²SCAN_wavenumber_cm⁻¹": 1144, "degeneracy": 1, "lies": "54% above the host's phonon bands", "shares_of_its_kinetic_energy": {"N#1": 0.63, "N#3": 0.18, "N#4": 0.16}, "moves_for_a_longest_of_1": {"N#1": "-0.49 -0.87 0.01", "B#2": "-0.03 -0.05 0.05", "N#3": "0.41 0.32 -0.15", "N#4": "0.07 0.48 0.13"}, "changes_of_bonds_with_those_moves": {"N#1–N#3": 1.45, "N#1–N#4": -1.42}, "direction_of_N#1's_move": "90° from the c axis", "isotopes_in_r²SCAN": [{"change": "¹⁵N in place of ¹⁴N at N#1", "wavenumber_cm⁻¹": 1120, "shift_cm⁻¹": -24.2}], "by_method_cm⁻¹": {"r²SCAN": 1144, "HSE06": 1237, "PBEsol": 1162, "RPBE": 1132}, "methods'_range_as_%_of_their_mean": 9.0}, {"r²SCAN_wavenumber_cm⁻¹": 1032, "degeneracy": 1, "lies": "39% above the host's phonon bands", "shares_of_its_kinetic_energy": {"B#2": 0.45, "N#4": 0.16, "N#3": 0.14, "N#6": 0.1, "N#5": 0.1, "N#1": 0.03}, "moves_for_a_longest_of_1": {"N#1": "0.14 -0.11 -0.15", "B#2": "0.73 -0.43 -0.53", "N#3": "-0.40 -0.26 0.17", "N#4": "0.02 0.51 0.17", "N#5": "-0.06 0.04 0.40", "N#6": "-0.35 0.21 -0.11"}, "changes_of_bonds_with_those_moves": {"N#1–N#3": -0.56, "N#1–N#4": -0.65, "N#1–B#2": -0.77, "B#2–N#5": 0.67, "B#2–N#6": 0.78}, "direction_of_B#2's_move": "58° from the c axis", "isotopes_in_r²SCAN": [{"change": "¹⁵N in place of ¹⁴N at N#1", "wavenumber_cm⁻¹": 1031, "shift_cm⁻¹": -1.2}, {"change": "¹⁰B in place of ¹¹B at B#2", "wavenumber_cm⁻¹": 1054, "shift_cm⁻¹": 21.9}]}, {"r²SCAN_wavenumber_cm⁻¹": 848, "degeneracy": 1, "lies": "14% above the host's phonon bands", "motion": "It's mostly a motion of other atoms, with under a tenth of its kinetic energy on N#1 and B#2.", "shares_of_its_kinetic_energy": {"N#5": 0.29, "N#6": 0.29, "N#4": 0.17, "N#3": 0.16, "N#1": 0.06}, "moves_for_a_longest_of_1": {"N#1": "0.33 -0.18 -0.24", "B#2": "-0.13 0.07 0.12", "N#3": "0.49 0.54 -0.14", "N#4": "-0.22 -0.71 -0.13", "N#5": "0.15 -0.08 0.99", "N#6": "-0.72 0.43 -0.53"}, "changes_of_bonds_with_those_moves": {"N#1–N#3": 0.54, "N#1–N#4": 0.57, "N#1–B#2": 0.64, "B#2–N#5": 0.92, "B#2–N#6": 0.94}, "isotopes_in_r²SCAN": [{"change": "¹⁵N in place of ¹⁴N at N#1", "wavenumber_cm⁻¹": 846, "shift_cm⁻¹": -1.8}]}, {"r²SCAN_wavenumber_cm⁻¹": 755, "degeneracy": 1, "lies": "2% above the host's phonon bands, but so near them that the longest longitudinal optical waves, which the cell lacks, may reach it", "shares_of_its_kinetic_energy": {"N#1": 0.54, "N#5": 0.17, "N#6": 0.09, "N#3": 0.05, "N#4": 0.05, "B#2": 0.02}, "moves_for_a_longest_of_1": {"N#1": "0.48 -0.26 0.84", "B#2": "-0.14 0.04 -0.19", "N#3": "-0.20 0.06 -0.23", "N#4": "-0.16 0.14 -0.23", "N#5": "0.38 -0.20 -0.37", "N#6": "-0.33 0.22 0.00"}, "changes_of_bonds_with_those_moves": {"B#2–N#6": 0.1}, "direction_of_N#1's_move": "33° from the c axis", "isotopes_in_r²SCAN": [{"change": "¹⁵N in place of ¹⁴N at N#1", "no_value": "It then mixes with other modes, or no longer counts as local."}, {"change": "¹⁰B in place of ¹¹B at B#2", "wavenumber_cm⁻¹": 756, "shift_cm⁻¹": 0.9}, {"change": "¹⁵N in place of ¹⁴N at N#5", "wavenumber_cm⁻¹": 751, "shift_cm⁻¹": -4.2}]}, {"r²SCAN_wavenumber_cm⁻¹": 517, "degeneracy": 1, "lies": "in the gap between the host's phonon bands, from 342 to 538 cm⁻¹", "motion": "It's mostly a motion of other atoms, with under a tenth of its kinetic energy on N#1 and B#2.", "shares_of_its_kinetic_energy": {"N#6": 0.5, "N#3": 0.11, "N#1": 0.09, "N#5": 0.07, "N#4": 0.03}, "moves_for_a_longest_of_1": {"N#1": "-0.15 0.11 -0.37", "B#2": "-0.11 0.01 -0.07", "N#3": "0.34 -0.28 0.16", "N#4": "0.09 0.03 -0.20", "N#5": "0.31 -0.13 -0.19", "N#6": "-0.60 0.20 0.78", "Ga#7": "-0.04 0.02 0.02", "N#8": "0.07 0.04 0.01"}, "changes_of_bonds_with_those_moves": {"N#1–B#2": 0.11}, "isotopes_in_r²SCAN": [{"change": "¹⁵N in place of ¹⁴N at N#1", "wavenumber_cm⁻¹": 516, "shift_cm⁻¹": -1.6}, {"change": "¹⁵N in place of ¹⁴N at N#6", "wavenumber_cm⁻¹": 508, "shift_cm⁻¹": -9.4}]}, {"r²SCAN_wavenumber_cm⁻¹": 512, "degeneracy": 1, "lies": "in the gap between the host's phonon bands, from 342 to 538 cm⁻¹", "motion": "It's mostly a motion of other atoms, with under a tenth of its kinetic energy on N#1 and B#2.", "shares_of_its_kinetic_energy": {"N#6": 0.51, "N#5": 0.11, "N#8": 0.09, "B#2": 0.05}, "moves_for_a_longest_of_1": {"N#1": "0.06 0.05 0.04", "B#2": "-0.17 -0.32 0.01", "N#3": "0.02 0.01 -0.12", "N#4": "-0.06 0.03 0.11", "N#5": "0.19 0.41 0.02", "N#6": "-0.45 -0.89 -0.07", "N#8": "-0.31 -0.27 0.08"}, "isotopes_in_r²SCAN": [{"change": "¹⁰B in place of ¹¹B at B#2", "wavenumber_cm⁻¹": 514, "shift_cm⁻¹": 1.2}, {"change": "¹⁵N in place of ¹⁴N at N#6", "wavenumber_cm⁻¹": 503, "shift_cm⁻¹": -9.3}]}, {"r²SCAN_wavenumber_cm⁻¹": 449, "degeneracy": 1, "lies": "in the gap between the host's phonon bands, from 342 to 538 cm⁻¹", "motion": "It's mostly a motion of other atoms, with under a tenth of its kinetic energy on N#1 and B#2.", "shares_of_its_kinetic_energy": {"N#3": 0.3, "N#4": 0.3, "N#5": 0.23, "N#1": 0.06}, "moves_for_a_longest_of_1": {"N#1": "-0.20 -0.39 0.04", "B#2": "0.08 0.16 0.00", "N#3": "-0.59 0.34 0.73", "N#4": "0.63 -0.36 -0.67", "N#5": "0.41 0.77 0.00", "N#6": "0.04 0.06 -0.02", "N#8": "0.05 0.04 0.00"}, "isotopes_in_r²SCAN": [{"change": "¹⁵N in place of ¹⁴N at N#1", "wavenumber_cm⁻¹": 448, "shift_cm⁻¹": -0.9}]}, {"r²SCAN_wavenumber_cm⁻¹": 399, "degeneracy": 1, "lies": "in the gap between the host's phonon bands, from 342 to 538 cm⁻¹", "shares_of_its_kinetic_energy": {"N#5": 0.39, "B#2": 0.22, "N#3": 0.11, "N#4": 0.1, "N#6": 0.04}, "moves_for_a_longest_of_1": {"N#1": "-0.08 -0.13 0.01", "B#2": "-0.46 -0.72 -0.02", "N#3": "-0.33 0.23 0.37", "N#4": "0.38 -0.19 -0.28", "N#5": "-0.51 -0.86 -0.02", "N#6": "-0.17 -0.24 -0.03", "Ga#7": "0.03 0.06 0.00"}, "direction_of_B#2's_move": "88° from the c axis", "isotopes_in_r²SCAN": [{"change": "¹⁰B in place of ¹¹B at B#2", "wavenumber_cm⁻¹": 403, "shift_cm⁻¹": 3.9}, {"change": "¹⁵N in place of ¹⁴N at N#5", "wavenumber_cm⁻¹": 394, "shift_cm⁻¹": -5.7}]}, {"r²SCAN_wavenumber_cm⁻¹": 377, "degeneracy": 1, "lies": "in the gap between the host's phonon bands, from 342 to 538 cm⁻¹", "shares_of_its_kinetic_energy": {"N#4": 0.17, "N#3": 0.16, "N#1": 0.14, "N#6": 0.1, "B#2": 0.09, "Ga#7": 0.04, "N#5": 0.03}, "moves_for_a_longest_of_1": {"N#1": "0.78 -0.45 -0.12", "B#2": "0.70 -0.44 0.05", "N#3": "0.67 -0.51 -0.48", "N#4": "0.78 -0.33 -0.52", "N#5": "0.28 -0.21 0.17", "N#6": "0.63 -0.38 0.19", "Ga#7": "-0.10 0.06 0.18"}, "changes_of_bonds_with_those_moves": {"N#1–B#2": 0.16}, "isotopes_in_r²SCAN": [{"change": "¹⁵N in place of ¹⁴N at N#1", "wavenumber_cm⁻¹": 375, "shift_cm⁻¹": -1.8}, {"change": "¹⁰B in place of ¹¹B at B#2", "wavenumber_cm⁻¹": 379, "shift_cm⁻¹": 1.6}]}, {"r²SCAN_wavenumber_cm⁻¹": 362, "degeneracy": 1, "lies": "in the gap between the host's phonon bands, from 342 to 538 cm⁻¹", "shares_of_its_kinetic_energy": {"N#1": 0.14, "N#4": 0.13, "N#3": 0.12, "N#5": 0.1, "N#6": 0.09, "B#2": 0.07, "Ga#7": 0.06}, "moves_for_a_longest_of_1": {"N#1": "-0.24 0.13 -0.96", "B#2": "-0.17 0.11 -0.75", "N#3": "-0.19 0.05 -0.92", "N#4": "-0.07 0.10 -0.94", "N#5": "-0.25 0.17 -0.76", "N#6": "-0.25 0.14 -0.72", "Ga#7": "-0.15 0.06 0.26"}, "isotopes_in_r²SCAN": [{"change": "¹⁵N in place of ¹⁴N at N#1", "wavenumber_cm⁻¹": 360, "shift_cm⁻¹": -1.7}, {"change": "¹⁰B in place of ¹¹B at B#2", "wavenumber_cm⁻¹": 363, "shift_cm⁻¹": 1.5}]}, {"r²SCAN_wavenumber_cm⁻¹": 357, "degeneracy": 1, "lies": "in the gap between the host's phonon bands, from 342 to 538 cm⁻¹", "shares_of_its_kinetic_energy": {"N#3": 0.18, "N#4": 0.16, "N#6": 0.11, "N#5": 0.09, "B#2": 0.08}, "moves_for_a_longest_of_1": {"N#1": "0.28 -0.12 0.12", "B#2": "-0.22 0.18 -0.71", "N#3": "0.67 -0.35 0.65", "N#4": "0.52 -0.32 0.73", "N#5": "-0.28 0.22 -0.61", "N#6": "-0.16 0.11 -0.75", "Ga#7": "-0.08 0.05 0.10"}, "isotopes_in_r²SCAN": [{"change": "¹⁰B in place of ¹¹B at B#2", "wavenumber_cm⁻¹": 358, "shift_cm⁻¹": 1.0}]}], "light_atoms_in_r²SCAN": [{"atom": "N#1", "neighbours_Å": {"N#3": 1.32, "N#4": 1.322, "B#2": 1.474}, "principal_axes": [{"axis": "0.70 -0.41 -0.58", "force_constant_eV/Å²": 61.5, "own_wavenumber_cm⁻¹": 1093, "quartiles_cm⁻¹": [650, 1320, 1320]}, {"axis": "-0.49 -0.87 0.01", "force_constant_eV/Å²": 44.6, "own_wavenumber_cm⁻¹": 931, "quartiles_cm⁻¹": [240, 1140, 1140]}, {"axis": "-0.51 0.28 -0.81", "force_constant_eV/Å²": 21.5, "own_wavenumber_cm⁻¹": 646, "quartiles_cm⁻¹": [520, 750, 750]}]}, {"atom": "B#2", "neighbours_Å": {"N#5": 1.453, "N#6": 1.457, "N#1": 1.474}, "principal_axes": [{"axis": "0.23 -0.14 -0.96", "force_constant_eV/Å²": 39.6, "own_wavenumber_cm⁻¹": 990, "quartiles_cm⁻¹": [650, 1030, 1170]}, {"axis": "0.83 -0.49 0.27", "force_constant_eV/Å²": 39.1, "own_wavenumber_cm⁻¹": 983, "quartiles_cm⁻¹": [620, 1030, 1170]}, {"axis": "-0.51 -0.86 0.00", "force_constant_eV/Å²": 15.9, "own_wavenumber_cm⁻¹": 627, "quartiles_cm⁻¹": [400, 700, 730]}]}], "bonds_by_method_Å": {"mean from N#1 to N#3 and N#4": {"r²SCAN": 1.321, "HSE06": 1.305, "PBEsol": 1.323, "RPBE": 1.33}, "mean from B#2 to N#5, N#6 and N#1": {"r²SCAN": 1.461, "HSE06": 1.462, "PBEsol": 1.466, "RPBE": 1.462}}, "host_crystal": {"primitive_cell_Å": ["3.1839 0.0000 0.0000", "-1.5920 2.7574 0.0000", "0.0000 0.0000 5.1846"], "supercell_matrices": {"72 sites": [[-2, 1, 1], [2, -1, 1], [3, 3, 1]]}}, "run_times": ["r²SCAN relaxation, force constants and local modes, in VASP, in the small cell (73 atoms): 12,325 s on 16 vCPUs (AMD EPYC).", "HSE06 relaxation and displacements, in VASP, in the small cell (73 atoms): 3,963 s on 32 vCPUs (AMD EPYC).", "PBEsol relaxation and displacements, in VASP, in the small cell (73 atoms): 415 s on 16 vCPUs (AMD EPYC).", "RPBE relaxation and displacements, in VASP, in the small cell (73 atoms): 875 s on 16 vCPUs (AMD EPYC).", "r²SCAN single point at another spin, in VASP, in the small cell (73 atoms): 214 s on 16 vCPUs (AMD EPYC)."]}